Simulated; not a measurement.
{"property": "how strain changes a point defect's energies", "host": "bixbyite In2O3", "formula": "In2O3", "defect": "Si on a site of In paired with an interstitial H", "symbol": "Si_In–H_i", "method": "Plane-wave PAW DFT, in a supercell of 160 sites with one k-point away from Γ, Gaussian smearing of 0.01 eV and no symmetry, at 0 K and without vibrations, dispersion or spin–orbit coupling. Each charge starts from its own lowest site, structure and spin, which a search of many sites, rebonded shapes and random moves had found in r²SCAN and HSE06, without strain and with an older build. HSE06 relaxed the atoms to 0.005 eV/Å without strain, and to 0.01 at each strain of the series. DD-r²SCAN and r²SCAN each moved the atoms again, without strain. Each method has its own lattice and elastic constants, and its cutoff's middle is 510 eV in HSE06, 570 eV in DD-r²SCAN and 570 eV in r²SCAN. DD-r²SCAN is a dielectric-dependent global hybrid on r²SCAN, whose 23.2% of exact exchange is the inverse of r²SCAN's optical permittivity. Each relaxed cell was searched for lower electronic states. A strained one starts from the unstrained structure and magnetic order, so another form may come lower under strain. Dipoles come from the stress less the perfect supercell's, averaged over the defect's own symmetry. Charged formation energies have Kumagai and Oba's correction, with r²SCAN's static permittivity and its slope in the strain. Their dipoles take the band edge's own slope, in place of the program's estimated offset.", "known_error": "Against measurements, and as a share of their mean size, HSE06 missed the volumes of 12 dopants in Si, Ge, GaAs and diamond by 20% on average, the pressure shifts of 16 levels in Si, Ge, GaAs and InP by 19%, and the traceless dipoles of 6 defects in Si and diamond by 26%, with every clear sign right. Most of those levels' shifts are largely the band's own. No other host was checked, and so no oxide or nitride.", "definitions": "Strain and stress are positive in tension. The conventional cell's a lies along x and its b in the plane of x and y, and tensors are listed as xx, yy, zz, yz, xz and xy. The elastic dipole is minus the formation energy's slope in the strain, with the atoms' chemical potentials fixed. The relaxation volume is that energy's slope in the pressure, where 1 Å³ is 6.24 meV/GPa. It's the crystal's change of volume at a fixed number of sites. An atom's listed neighbours are only its nearest, and may leave out bonds that are over about a tenth longer. A charged defect's values depend on where its electrons go, and have the Fermi level tied to the valence band's top unless they name the conduction band. Where a strain splits either edge, dipoles and slopes take its mean, while the series takes the highest valence state and the lowest conduction one. Under biaxial strain the crystal is a film on the named plane with a free face, and under uniaxial stress a bar along the named direction with free sides, both by linear elasticity. Slopes are for the printed orientation under each equivalent plane or direction. The series takes at each sign the one that lowers the energy most, as if the defect could turn. The values hold only for the printed form and its copies under the host's symmetry. Any form on an unlike site or along an unlike bond wasn't strained, though it can lie close in energy and have slopes of the other sign.", "notes": [], "host_crystal": {"space_group": "Ia-3", "a_b_c_Å": {"HSE06": [10.139, 10.139, 10.139], "DD-r²SCAN": [10.079, 10.079, 10.079], "r²SCAN": [10.157, 10.157, 10.157]}, "volume_per_atom_Å3": {"HSE06": 13.03, "DD-r²SCAN": 12.8, "r²SCAN": 13.1}, "bulk_modulus_GPa": {"HSE06": 171, "DD-r²SCAN": 186, "r²SCAN": 169}, "elastic_constants_in_HSE06_GPa": {"C11": 260, "C12": 127, "C44": 67}, "band_gap_eV": {"HSE06": 2.64, "DD-r²SCAN": 3.67, "r²SCAN": 1.67}, "gap_under_pressure_meV_per_GPa": {"HSE06": 37.1, "DD-r²SCAN": 35.6, "r²SCAN": 33.7}, "dipole_to_add_per_unit_charge_for_the_conduction_band_in_HSE06_eV": [6.3, 6.3, 6.3, 0.0, 0.0, 0.0]}, "states": [{"charge": 2, "net_spin_μB": 0, "structure_in_HSE06": {"point_group_within_0.1_Å": "1", "in_words": "One Si has 4 O at 1.67 to 1.69 Å, and lies 0.30 Å from a site of In, which in the perfect crystal has 6 neighbours at a mean 2.19 Å. One H lies between the sites, with 1 O at 0.98 Å. The host's other largest moves are O by 0.67 Å, O by 0.65 Å and O by 0.54 Å.", "nearest_atoms_Å": ["H 1.23 1.18 0.94", "Si -1.23 -1.17 -0.94", "O 0.56 0.59 0.55", "O -2.11 -2.24 -1.87", "O -0.17 -0.36 -1.96", "O -2.14 -0.33 0.20", "O -0.32 -2.20 0.05"]}, "Bader_charges_and_volumes_in_HSE06": "Si +3.27 e and 3.1 Å³; H +0.60 e and 1.4 Å³; the perfect host's In +1.97 e and 12.1 Å³; the perfect host's O -1.32 e and 13.6 Å³", "elastic_dipole_eV": {"HSE06": [-3.5, -7.3, -3.2, -1.7, 2.2, -0.7], "DD-r²SCAN": [-4.1, -8.0, -3.8, -1.7, 2.5, -0.7], "r²SCAN": [-3.6, -7.2, -3.2, -1.5, 2.4, -0.6]}, "relaxation_volume_Å3": {"HSE06": -4.3, "DD-r²SCAN": -4.6, "r²SCAN": -4.4}, "relaxation_volume_with_the_Fermi_level_at_the_conduction_band_Å3": {"HSE06": 7.5, "DD-r²SCAN": 6.8, "r²SCAN": 6.4}, "slopes_of_the_formation_energy": {"meV_per_%_of_biaxial_strain": {"(0 0 1)": {"HSE06": 77, "DD-r²SCAN": 82, "r²SCAN": 75}, "(0 1 0)": {"HSE06": -5, "DD-r²SCAN": -1, "r²SCAN": -3}, "(1 0 0)": {"HSE06": 71, "DD-r²SCAN": 76, "r²SCAN": 68}}, "meV_per_%_of_strain_under_uniaxial_stress": {"[1 1 0]": {"HSE06": 36, "DD-r²SCAN": 38, "r²SCAN": 34}, "[1 -1 0]": {"HSE06": 16, "DD-r²SCAN": 19, "r²SCAN": 17}, "[1 0 -1]": {"HSE06": 28, "DD-r²SCAN": 32, "r²SCAN": 31}, "[1 0 1]": {"HSE06": -31, "DD-r²SCAN": -33, "r²SCAN": -33}, "[0 1 -1]": {"HSE06": 2, "DD-r²SCAN": 4, "r²SCAN": 3}, "[0 1 1]": {"HSE06": 46, "DD-r²SCAN": 48, "r²SCAN": 43}}}}], "agreement_of_the_methods": "Each of the defect's volumes and slopes has 3 methods. Of the 9 that aren't close to zero, they agree on every sign, and their range is a median 11% of the largest size.", "series_in_HSE06": {"hydrostatic_pressure": {"volume_change_%": [-1.5, 0.0, 1.5], "pressure_GPa": [2.66, 0.0, -2.47], "band_gap_eV": [2.734, 2.637, 2.543], "charge_+2": {"change_in_formation_energy_meV": [-74, 0, 58], "the_same_at_the_conduction_band_meV": [119, 0, -131], "mean_distance_from_Si_to_its_4_nearest_O_Å": [1.68, 1.68, 1.681], "mean_distance_from_H_to_its_1_nearest_O_Å": [0.976, 0.976, 0.975]}}, "biaxial_strain_on_(0 0 1)_unless_another_is_named": {"strain_%": [-2.0, -1.0, 0.0, 1.0, 2.0], "stress_GPa": [-5.54, -2.7, 0.0, 2.56, 4.99], "volume_change_per_unit_strain": 1.02, "band_gap_eV": [2.72, 2.685, 2.637, 2.558, 2.467], "rise_of_the_valence_top_beyond_its_mean_slope_meV": [38, 15, 0, 13, 33], "charge_+2": {"plane": ["(0 0 1)", "(0 0 1)", null, "(0 1 0)", "(0 1 0)"], "change_in_formation_energy_meV": [-119, -55, 0, 6, 8], "the_same_at_the_conduction_band_meV": [46, 40, 0, -153, -333], "mean_distance_from_Si_to_its_4_nearest_O_Å": [1.677, 1.679, 1.68, 1.679, 1.679], "mean_distance_from_H_to_its_1_nearest_O_Å": [0.981, 0.978, 0.976, 0.977, 0.977]}}, "uniaxial_stress_along_[1 1 0]_unless_another_is_named": {"strain_%": [-1.0, 0.0, 1.0], "stress_GPa": [-1.81, 0.0, 1.74], "volume_change_per_unit_strain": 0.35, "band_gap_eV": [2.654, 2.637, 2.612], "rise_of_the_valence_top_beyond_its_mean_slope_meV": [5, 0, 3], "charge_+2": {"direction": ["[0 1 1]", null, "[1 0 1]"], "change_in_formation_energy_meV": [-40, 0, -27], "the_same_at_the_conduction_band_meV": [-7, 0, -78], "mean_distance_from_Si_to_its_4_nearest_O_Å": [1.678, 1.68, 1.68], "mean_distance_from_H_to_its_1_nearest_O_Å": [0.974, 0.976, 0.978]}}}, "run_times": ["HSE06 relaxation and search for lower states of the perfect supercell, in the DFT code (160 atoms): 33 s on one H200.", "HSE06 relaxation and search for lower states, in the DFT code (161 atoms): 32 s on one H200.", "HSE06 relaxations and searches for lower states under strain of the perfect supercell, in the DFT code (160 atoms): 53 s on one H100.", "HSE06 relaxations and searches for lower states under strain of the perfect supercell, in the DFT code, 4 runs (160 atoms): 56 to 116 s each on one H200.", "HSE06 relaxations and searches for lower states under strain, in the DFT code (161 atoms): 203 s on one H200.", "DD-r²SCAN relaxation and search for lower states of the perfect supercell, in the DFT code (160 atoms): 50 s on one H100.", "DD-r²SCAN relaxation and search for lower states, in the DFT code (161 atoms): 58 s on one H200.", "r²SCAN relaxation and search for lower states of the perfect supercell, in the DFT code (160 atoms): 91 s on 16 vCPUs (AMD EPYC).", "r²SCAN relaxation and search for lower states, in the DFT code (161 atoms): 141 s on 16 vCPUs (Intel Xeon)."]}